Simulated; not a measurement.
{"formula": "SrSb2F10", "space_group": "Cc", "property": "orbital make-up of the electronic states", "method": {"name": "r²SCAN+rVV10, with Löwdin's projections of the states", "program": "our DFT code", "known_error": "In our tests on 61 crystals, our DFT code and VASP agreed within 0.05 eV on a centre and 1 point on a share nine times in ten, but another choice of orbitals often changes a share by 10 to 60% of itself, and typically moves a centre by 0.1 eV, or by 0.3 for an early metal's d and 0.7 for a metal's p."}, "notes": ["Our DFT code projects the states on free atoms' orbitals, made orthogonal by Löwdin's method, and our own script averages over energy, so counts and shares are approximate.", "A shell's centre is the mean energy of the middle 80% of its filled states, over all its element's atoms, and its marks are the means around their 10% and 90% points. Its count includes its share of the bonds, so a formally empty shell has one too.", "What a shell has below the lowest energy that is counted, as in the 2s bands of N, O and F, is left out, so its count can be short.", "Energies are from the valence-band top, and states are counted down to −12 eV, or −17 for Sb 5s. A shell may have gaps between its marks, so its centre is a mean and needn't be a level. Weight in a distant band can pull a mark far out, and the centre too.", "The shares of the highest filled and the lowest empty state are means over any states that are degenerate with them. Those within 0.3 eV can differ, since a flatter band nearby can outweigh that state.", "The rest of the states lies in shells that aren't named, such as most elements' outer s, or in no orbital, as between the atoms. Most metals' empty p shells aren't projected on, so their neighbours' counts and shares take in part of that weight.", "The empty d shell of Sr is projected on for the shares, and not for the counts.", "The d shell of Sr is wide enough to take in part of the neighbours' states, so its weight in the filled states can be too high.", "These states are calculated without spin–orbit coupling, which would split Sb 5p.", "The remaining notes are on the crystal's structure and ground state.", "The gap of a halide in r²SCAN+rVV10 is typically 25 to 35% too narrow, by our tests."], "structure": {"cell": {"a": 17.475, "b": 4.732, "c": 10.019, "beta": 113.79}, "sites": [["Sr", "4a", 0, 0.0448, 0], ["Sb", "4a", 0.137, 0.4551, 0.3158], ["Sb", "4a", 0.3323, 0.0087, 0.6672], ["F", "4a", 0.0417, 0.4491, 0.6251], ["F", "4a", 0.0474, 0.266, 0.3544], ["F", "4a", 0.106, 0.2574, 0.936], ["F", "4a", 0.1248, 0.0549, 0.2156], ["F", "4a", 0.2379, 0.2492, 0.5978], ["F", "4a", 0.2871, 0.224, 0.2686], ["F", "4a", 0.2884, 0.2125, -0.0019], ["F", "4a", 0.3832, 0.2321, 0.8391], ["F", "4a", 0.3878, 0.2401, 0.5776], ["F", "4a", 0.429, 0.2309, 0.242]], "relaxed_in": "r²SCAN+rVV10", "starting_structure": "a guess, made by putting other elements into another crystal's structure, and relaxing or resizing it with learned potentials"}, "values": {"filled_shells": {"Sb 5s": {"electrons_per_atom": 1.1, "centre_eV": -5.96, "lower_mark_eV": -9.1, "upper_mark_eV": -0.1}, "Sb 5p": {"electrons_per_atom": 1.0, "centre_eV": -4.61, "lower_mark_eV": -6.1, "upper_mark_eV": -0.6}, "F 2p": {"electrons_per_atom": 5.6, "centre_eV": -3.49, "lower_mark_eV": -5.7, "upper_mark_eV": -2.0}}, "shares_within_0.3_eV_of_the_valence_band_top_percent": {"F 2p": 50, "Sb 5s": 32, "Sb 5p": 14, "Sr 4d": 2, "the rest": 3}, "shares_within_0.3_eV_of_the_conduction_band_bottom_percent": {"Sb 5s": 45, "F 2p": 33, "Sb 5p": 6, "Sr 4d": 3, "the rest": 13}, "shares_of_the_highest_filled_state_percent": {"F 2p": 47, "Sb 5s": 33, "Sb 5p": 16, "Sr 4d": 2, "the rest": 2}, "shares_of_the_lowest_empty_state_percent": {"Sb 5s": 46, "F 2p": 32, "Sb 5p": 5, "the rest": 18}}, "ground_state": {"method": "r²SCAN+rVV10", "program": "our DFT code", "energy_above_hull_meV_per_atom": 9, "magnetic_order": "none"}, "run_times": {"this_property": ["Our DFT code, r²SCAN+rVV10 single point with density of states, 2 runs (26 atoms, 108 k-points, 864-point k-mesh for the density of states): 3.0 to 3.1 min each on 16 vCPUs (AMD EPYC).", "Of these, the runs added for the analysis of the shells (methods run: r²SCAN+rVV10) used 50 vCPU-minutes.", "Of these, the runs added for the analysis of the band edges (methods run: r²SCAN+rVV10) used 47 vCPU-minutes.", "A calculation may also rest on runs that weren't added for it."]}}